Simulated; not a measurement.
{"material": "Pca2₁ Bi₂WO₆(010) on F-43m ZnSe(100)", "family": "junctions of semiconductors and insulators", "design": {"substrate": "ZnSe", "film": "Bi2WO6", "fit": 1}, "method": "Our DFT code. r²SCAN+rVV10 with PAW at 480 eV and a dipole correction, on two stoichiometric slabs that meet at one interface, in vacuum. A metal's slab is about 12 Å thick, and another's about 18 to 22 Å, or less in the densest crystals. The learned potential PET-MAD, with D3, thins the strained film, relaxes each slab's far face, and searches the placings of a few stored endings. It moves a magnetic metal, and some other magnets, only as a whole, and those thin as a usual metal does. For up to three pairs of endings, DFT then relaxes up to 6 Å on each side of the interface, with the rest of the film rigid, and the same atoms of each slab alone. The values are those of the pair with the highest work of separation less the cost of its two cuts, which is the potential's less what the bare slabs gain in DFT. Band edges are the unstrained bulk crystals' in HSE06, plus spin–orbit shifts from r²SCAN in VASP where an element is as heavy as Cu (in a magnet, only with Se, Br, Te or I). They are lined up by the atoms' potentials in each slab's middle, and followed to the interface along any field there. Where a metal's carriers enter r²SCAN's own bands, they are read just behind the relaxed atoms. The crystals were relaxed once beforehand in VASP's r²SCAN+rVV10, and PET-MAD ranked their faces.", "check_against_measurements": {"summary": "The valence offsets were compared with published measurements on 103 pairs, whatever face was measured, and the conduction offsets on 40, many of them derived from measured gaps. They were 0.91 and 0.93 eV off (root mean square). Half of the valence offsets were within 0.38 eV, but 19 missed by over 1 eV, and the worst by 3.9 eV. Sorted afterwards, those with a face that is said to be made neutral by a partly filled plane, or with a warning of a field, did no better than predicting no change, and those with a gap of over 6 eV were about 1.2 eV off. The work and the dipole are unchecked. About a fifth of the library was added after this comparison: most of its magnets, ordered alloys and semimetals, every crystal of over 24 atoms, and those with Pr, Nd or a noble gas.", "properties": {"valence offset": {"bar": "missed, with a mean error in a change of 0.92 eV, against a bar of 0.35 and 1.76 for predicting no change", "least_change_taken_as_resolved": "0.95 eV"}, "conduction offset": {"bar": "missed, with a mean error in a change of 0.70 eV, against a bar of 0.35 and 1.42 for predicting no change", "least_change_taken_as_resolved": "0.95 eV"}}}, "known_limit": "Our DFT code often warns that a k-mesh, which is shifted off Γ, lacks the crystal's symmetry. For 107 bulk crystals with that warning, the HSE06 gaps were within 0.1 eV of VASP's. Its effect on the slabs is untested.", "no_result": "The band edges of bulk Bi₂WO₆ couldn't be calculated, so no DFT was run on the interface. The electrons did not reach self-consistency.", "run_times": ["r²SCAN+rVV10 potentials and edges of a bulk crystal in our DFT code, 2 runs (2 to 36 atoms): 5 to 12 s each on 16 vCPUs (AMD EPYC, Intel Xeon).", "HSE06 band edges of a bulk crystal in our DFT code (2 atoms): 6 s on 16 vCPUs (AMD EPYC).", "HSE06 band edges of a bulk crystal in our DFT code (36 atoms): 23 s on 60 vCPUs (AMD EPYC).", "structure search with the learned potential PET-MAD and D3 (100 atoms): 418 s on 16 vCPUs (AMD EPYC)."]}